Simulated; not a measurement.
{"formula": "Sc2RuAl4Ge2", "space_group": "I4/mmm", "property": "orbital make-up of the electronic states", "method": {"name": "r²SCAN, with Löwdin's projections of the states", "program": "our DFT code", "known_error": "In our tests on 61 crystals, our DFT code and VASP agreed within 0.05 eV on a centre and 1 point on a share nine times in ten, but another choice of orbitals often changes a share by 10 to 60% of itself, and typically moves a centre by 0.1 eV, or by 0.3 for an early metal's d and 0.7 for a metal's p."}, "notes": ["Our DFT code projects the states on free atoms' orbitals, made orthogonal by Löwdin's method, and our own script averages over energy, so counts and shares are approximate.", "A shell's centre is the mean energy of the middle 80% of its filled states, over all its element's atoms, and its marks are the means around their 10% and 90% points. Its count includes its share of the bonds, so a formally empty shell has one too.", "Energies are from the Fermi level, and states are counted down to −12 eV, or −17 for Sc 3d, Al 3p, Ge 4s and Ge 4p. A shell may have gaps between its marks, so its centre is a mean and needn't be a level. Weight in a distant band can pull a mark far out, and the centre too.", "Densities of states are of both spins, and are converged to about 5%, except beside narrow peaks and in dips. Those at the Fermi level are averaged over about 0.1 eV, so beside a steep edge they take in its tail.", "The rest of the states lies in shells that aren't named, such as most elements' outer s, or in no orbital, as between the atoms. Most metals' empty p shells aren't projected on, so their neighbours' counts and shares take in part of that weight.", "The d shell of Sc is wide enough to take in part of the neighbours' states, so its weight in the filled states and at the Fermi level can be too high."], "values": {"filled_shells": {"Sc 3d": {"electrons_per_atom": 1.9, "centre_eV": -2.13, "lower_mark_eV": -6.2, "upper_mark_eV": -0.3}, "Ru 4d": {"electrons_per_atom": 7.8, "centre_eV": -2.87, "lower_mark_eV": -5.0, "upper_mark_eV": -1.2}, "Al 3p": {"electrons_per_atom": 2.0, "centre_eV": -4.09, "lower_mark_eV": -8.9, "upper_mark_eV": -1.0}, "Ge 4s": {"electrons_per_atom": 1.4, "centre_eV": -8.74, "lower_mark_eV": -10.5, "upper_mark_eV": -4.9}, "Ge 4p": {"electrons_per_atom": 3.2, "centre_eV": -2.96, "lower_mark_eV": -6.0, "upper_mark_eV": -1.2}}, "states_at_the_fermi_level_per_eV_per_atom": 0.41, "mean_states_per_eV_per_atom_in_ranges_from_the_fermi_level": {"−1.5 to 0 eV": 0.35, "−0.3 to 0 eV": 0.4, "0 to 0.3 eV": 0.36, "0 to 1.5 eV": 0.38}, "shares_at_the_fermi_level_percent": {"Sc 3d": 40, "Al 3p": 31, "Ru 4d": 11, "Ge 4p": 10, "the rest": 7}, "states_at_the_fermi_level_per_eV_per_atom_of_its_element": {"Sc 3d": 0.73, "Ru 4d": 0.4, "Al 3p": 0.29, "Ge 4s": 0.007, "Ge 4p": 0.19}}, "structure": {"cell": {"a": 4.09, "c": 19.064}, "sites": [["Sc", "4e", 0, 0, 0.184], ["Ru", "2a", 0, 0, 0], ["Al", "8g", 0, 0.5, 0.0714], ["Ge", "4e", 0, 0, 0.3289]], "relaxed_in": "r²SCAN", "starting_structure": "a guess, made by putting other elements into a structure that a learned potential had relaxed, and scaling its cell"}, "ground_state": {"method": "r²SCAN", "program": "our DFT code", "energy_above_hull_meV_per_atom": 18, "magnetic_order": "none"}, "notes_on_the_results": {"notes": ["Within 1.5 eV of the Fermi level the density of states, per eV and atom and averaged over about 0.1 eV, is highest (0.61) at the lower end of that range. Within 1.5 eV of the Fermi level it is lowest (0.27) at −0.65 eV."]}, "run_times": {"this_property": ["Our DFT code, r²SCAN single point with density of states (9 atoms, 9×9×9 k-mesh, 17×17×17 k-mesh for the density of states): 15 s on 16 vCPUs (AMD EPYC)."]}}